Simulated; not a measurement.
{"series": "Adsorption of the disubstituted silanes, SiH2X2, on bare MgO(100)", "what_changes": "the group X", "about": "These values are gathered from the members' own records, and the series may have further members that aren't given here. A pair of members is compared in the methods that have both. The methods disagree on it if two put it in opposite orders, each by more than any stated margin, and it's otherwise too close to tell if one is within that margin. Signs are counted likewise. A percentage is null where the mean size is within the margin. Agreement between methods doesn't show that they're right.", "quantities": [{"quantity": "adsorption energy, in eV", "methods_and_checks": ["Plane-wave PAW DFT, with one adsorbate in a periodic slab's cell. A learned potential proposed the poses, r²SCAN+rVV10 relaxed the best, and the other functionals took its lowest structure, which they relaxed again on metals and left as it was elsewhere, so another form may be lower in them. Each value is for the lowest structure found in which the adsorbate stays whole, counted from the clean slab and the free adsorbate, and is negative for binding. A member that reacted in every start, or in effect in its lowest structure, is missing. Reactions weren't searched for and no barrier was calculated, so a member with no remark on a lower product may be only metastable too. Members can also differ in their cell, as each one's coverage shows, and unlike surfaces in their slab's thickness and in how fully they're ended."], "members": [{"member": "SiH2Cl2", "note": "0.7 per nm²; Si bonded to the surface's O at 1.68 Å, with 1 Mg–O bond of the slab opened; its class is unchecked against measurements", "r²SCAN+rVV10": -1.45, "rev-vdW-DF2": -1.18, "RPBE-D3": -1.42, "HSE06-D3": -1.78, "ωB97M-V": -1.45}, {"member": "SiH2I2", "note": "0.7 per nm²; Si bonded to the surface's O at 1.69 Å; its class is unchecked against measurements", "r²SCAN+rVV10": -1.47, "rev-vdW-DF2": -1.14, "RPBE-D3": -1.47, "HSE06-D3": -2.0, "ωB97M-V": -1.45}, {"member": "SiH2(NEt2)2", "note": "0.6 per nm²; Si bonded to the surface's O at 1.73 Å; its class is unchecked against measurements", "r²SCAN+rVV10": -1.89, "rev-vdW-DF2": -1.45, "RPBE-D3": -2.04, "HSE06-D3": -2.41, "ωB97M-V": -1.93}, {"member": "SiH2(NHtBu)2", "note": "0.7 per nm²; Si bonded to the surface's O at 1.72 Å; its class is unchecked against measurements", "r²SCAN+rVV10": -1.74, "rev-vdW-DF2": -1.36, "RPBE-D3": -1.93, "HSE06-D3": -2.28, "ωB97M-V": -1.75}], "agreement": {"margin": 0.05, "all methods": {"on_each_member's_sign": {"agree": 4, "disagree": 0}, "on_each_pair's_order": {"agree": 5, "disagree": 0, "too_close_to_tell": 1}}, "rev-vdW-DF2 against r²SCAN+rVV10": {"on_each_member's_sign": {"agree": 4, "disagree": 0}, "on_each_pair's_order": {"agree": 5, "disagree": 0, "too_close_to_tell": 1}, "mean_difference": 0.355, "mean_absolute_difference_as_percent_of_the_mean_size": 21.7, "mean_absolute_difference_in_changes_between_members_as_percent_of_their_mean_size": 35.2}, "RPBE-D3 against r²SCAN+rVV10": {"on_each_member's_sign": {"agree": 4, "disagree": 0}, "on_each_pair's_order": {"agree": 5, "disagree": 0, "too_close_to_tell": 1}, "mean_difference": -0.0775, "mean_absolute_difference_as_percent_of_the_mean_size": 5.6, "mean_absolute_difference_in_changes_between_members_as_percent_of_their_mean_size": 50.9}, "HSE06-D3 against r²SCAN+rVV10": {"on_each_member's_sign": {"agree": 4, "disagree": 0}, "on_each_pair's_order": {"agree": 5, "disagree": 0, "too_close_to_tell": 1}, "mean_difference": -0.48, "mean_absolute_difference_as_percent_of_the_mean_size": 29.3, "mean_absolute_difference_in_changes_between_members_as_percent_of_their_mean_size": 40.3}, "ωB97M-V against r²SCAN+rVV10": {"on_each_member's_sign": {"agree": 4, "disagree": 0}, "on_each_pair's_order": {"agree": 5, "disagree": 0, "too_close_to_tell": 1}, "mean_difference": -0.0075, "mean_absolute_difference_as_percent_of_the_mean_size": 1.1, "mean_absolute_difference_in_changes_between_members_as_percent_of_their_mean_size": 11.9}}}]}